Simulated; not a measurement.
{"formula": "Fr2MoO2S2", "space_group": "C2/c", "property": "orbital make-up of the electronic states", "method": {"name": "r²SCAN+rVV10, with Löwdin's projections of the states", "program": "our DFT code", "known_error": "In our tests on 61 crystals, our DFT code and VASP agreed within 0.05 eV on a centre and 1 point on a share nine times in ten, but another choice of orbitals often changes a share by 10 to 60% of itself, and typically moves a centre by 0.1 eV, or by 0.3 for an early metal's d and 0.7 for a metal's p."}, "notes": ["Our DFT code projects the states on free atoms' orbitals, made orthogonal by Löwdin's method, and our own script averages over energy, so counts and shares are approximate.", "A shell's centre is the mean energy of the middle 80% of its filled states, over all its element's atoms, and its marks are the means around their 10% and 90% points. Its count includes its share of the bonds, so a formally empty shell has one too.", "What a shell has below the lowest energy that is counted, as in the 2s bands of N, O and F, is left out, so its count can be short.", "Energies are from the valence-band top, and states are counted down to −12 eV. A shell may have gaps between its marks, so its centre is a mean and needn't be a level. Weight in a distant band can pull a mark far out, and the centre too.", "The shares of the highest filled and the lowest empty state are means over any states that are degenerate with them. Those within 0.3 eV can differ, since a flatter band nearby can outweigh that state.", "The rest of the states lies in shells that aren't named, such as most elements' outer s, or in no orbital, as between the atoms. Most metals' empty p shells aren't projected on, so their neighbours' counts and shares take in part of that weight.", "The values leave out spin–orbit coupling.", "The remaining notes are on the crystal's structure and ground state.", "Nearly all the compounds of Fr from which the hull is built are copies of like elements' compounds, so a missing competing phase is likelier than usual.", "The gap in r²SCAN+rVV10 is typically 20 to 30% too narrow, by our tests."], "values": {"filled_shells": {"Mo 4d": {"electrons_per_atom": 4.1, "centre_eV": -3.75, "lower_mark_eV": -6.7, "upper_mark_eV": -2.2}, "O 2p": {"electrons_per_atom": 4.8, "centre_eV": -3.04, "lower_mark_eV": -4.8, "upper_mark_eV": -1.2}, "S 3p": {"electrons_per_atom": 4.8, "centre_eV": -1.23, "lower_mark_eV": -2.9, "upper_mark_eV": -0.3}}, "shares_within_0.3_eV_of_the_valence_band_top_percent": {"S 3p": 94, "O 2p": 3, "Mo 4d": 1, "the rest": 3}, "shares_within_0.3_eV_of_the_conduction_band_bottom_percent": {"Mo 4d": 49, "S 3p": 27, "O 2p": 12, "the rest": 12}, "shares_of_the_highest_filled_state_percent": {"S 3p": 98, "the rest": 2}, "shares_of_the_lowest_empty_state_percent": {"Mo 4d": 48, "S 3p": 29, "O 2p": 10, "the rest": 13}}, "structure": {"cell": {"a": 11.857, "b": 7.814, "c": 9.892, "beta": 117.8}, "sites": [["Fr", "8f", 0.1972, 0.0601, 0.3353], ["Mo", "4e", 0, 0.5813, 0.25], ["O", "8f", 0.1371, 0.4554, 0.3162], ["S", "8f", 0.0133, 0.2534, 0.9399]], "relaxed_in": "r²SCAN+rVV10", "starting_structure": "a guess, made by putting other elements into another crystal's structure, with its cell estimated from like compounds, by learned potentials and a fit to DFT's volumes"}, "ground_state": {"method": "r²SCAN+rVV10", "program": "our DFT code", "energy_above_hull_meV_per_atom": 0, "magnetic_order": "none"}, "run_times": {"this_property": ["Our DFT code, r²SCAN+rVV10 single point with density of states (14 atoms, 5×5×5 k-mesh, 10×10×10 k-mesh for the density of states): 1.8 min on 16 vCPUs (Intel Xeon)."]}}